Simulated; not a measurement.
{"material": "P6₃/mmc PtSb(10-10) on P6₃/mmc MoSe₂(0001)", "family": "metals on semiconductors and insulators", "design": {"substrate": "MoSe2", "film": "PtSb", "fit": 1}, "method": "One abrupt interface between two stoichiometric slabs in vacuum, at 0 K, with the film strained to the substrate. Indices are on the axes of each space group's standard setting. Each crystal was relaxed beforehand in r²SCAN+rVV10 in VASP. The learned potential PET-MAD ranked its faces and endings, and with D3 chose the arrangement, and but for magnetic metals and some other magnets set the film's thinning and inner displacements and each slab's far face, which DFT holds as they are. r²SCAN+rVV10 in our DFT code (PAW, 480 eV, dipole correction) relaxed up to 6 Å on each side of the interface, and the same atoms of each slab alone, for up to three pairs of endings. The values are those of the pair with the highest work of separation less the cost of its two cuts, which is the potential's less what the bare slabs gain in DFT. Band edges are those of the unstrained bulk crystals in HSE06, plus any spin–orbit shift from r²SCAN in VASP, lined up by the atoms' potentials in each slab's middle, and followed to the interface along any field there.", "check_against_measurements": {"summary": "The barriers were compared with published measurements on 249 pairs, whatever face was measured and with a pair's two barriers related by its measured gap, and were 0.45 eV off for electrons and 0.53 for holes (root mean square), with the largest misses on wide gaps. Their differences between two substrates under one metal beat predicting none, though for electrons only narrowly without the gaps of over 5 eV, but those between two metals on one substrate didn't: they were 0.44 eV off against 0.38, though 70% of those measured at 0.2 eV or more had the right sign. The works were compared with those of 62 pairs, mostly from liquid drops on ceramics or glass and then raised by 28% (the median by which the solid metals' calculated surface energies exceed their liquids' measured surface tensions), and were 0.76 J/m² too high on average, most of all on nitrides, SiC and diamond, and their differences were worse than predicting none (1.04 against 0.54 J/m²). The dipole is unchecked. Where two metals' barriers were calculated to differ by 0.65 eV or more, the measured difference was typically a third of that, so a ranking of metals is the calculation's, and may not hold in real contacts. The 25 electron barriers that were calculated at 0.6 eV or less, with 1.5 eV or more for holes, were 0.5 eV too low on average. About a fifth of the library was added after this comparison: most of its magnets, ordered alloys and semimetals, every crystal of over 24 atoms, and those with Pr, Nd or a noble gas. Eleven electron barriers with those metals, seven of them Cr's, were then 0.77 eV off, or 0.43 without Cr on BN, which was 2.2 eV too low. Three more were stopped unfinished.", "properties": {"electron barrier": {"bar": "missed, with an error in a change of substrate of 0.63 eV, against a bar of 0.40 and 1.31 for predicting no change", "least_change_taken_as_resolved": "0.65 eV"}, "hole barrier": {"bar": "missed, with an error in a change of substrate of 0.80 eV, against a bar of 0.40 and 1.71 for predicting no change", "least_change_taken_as_resolved": "0.8 eV"}}, "failed": {"a barrier's change between two metals on one substrate": "an error of 0.44 eV, against a bar of 0.40 and 0.38 for predicting no change", "work of separation": "an error in a change of 1.04 J/m², against a bar of 0.45 and 0.54 for predicting no change"}}, "known_limit": "Against measurements of liquid metals on crystals with a gap, this method's works of separation did worse than predicting no change. They are those of ideal, clean faces, and can be many times the measured ones, above all on diamond, SiC and nitrides.", "warnings": ["Nothing tests how far the two crystals would react in time, or whether this interface could be grown. Other faces, endings or oxygen contents can give very different values."], "substrate": {"formula": "MoSe2", "space_group": "P6_3/mmc", "lattice_lengths_A": [3.31, 3.31, 13.126], "face": "(0001)", "cells_in_the_ending": 1, "outer_planes_before_relaxing": "Se, Mo at 1.7 Å", "on_the_relaxed_bare_face": "each element's outermost atom lies at a depth of 0.0 Å for Se and 1.7 Å for Mo", "hse06_gap_eV": 1.4, "r2scan_rvv10_gap_without_spin_orbit_coupling_eV": 1.0, "spin_orbit_coupling_included": true, "bare_ionisation_energy_eV": 5.4, "bare_electron_affinity_eV": 4.0}, "film": {"formula": "PtSb", "space_group": "P6_3/mmc", "lattice_lengths_A": [4.16, 4.16, 5.52], "face": "(10-10)", "cells_in_the_ending": 1, "outer_planes_before_relaxing": "Sb, Pt₂ at 1.2 Å, Sb at 2.4 Å", "on_the_relaxed_bare_face": "each element's outermost atom lies at a depth of 0.0 Å for Sb and 1.2 Å for Pt", "note": "The lattice lengths are the unstrained crystal's, and the bare levels the strained film's.", "bare_work_function_eV": 4.71}, "fit": "4 cells of PtSb(10-10) on 10 of MoSe₂(0001), with [0001] along [1-100], in 94.9 Å² and 184 atoms; the film is strained by +3.9% and −0.5% in the plane and −1.6% along its normal", "values": {"electron_barrier_eV": 0.7, "hole_barrier_eV": 0.7, "work_of_separation_J_per_m2": 0.35, "shortest_distance_across_A": 3.37, "interface_dipole_eV": 0.01}, "standard_errors": {}, "definitions": {"electron_barrier_eV": "The substrate's conduction edge less the Fermi level.", "hole_barrier_eV": "The Fermi level less the substrate's valence edge.", "work_of_separation_J_per_m2": "The energy to part the interface into two relaxed slabs, with the film still strained.", "shortest_distance_across_A": "The shortest distance between an atom of the substrate and one of the film.", "interface_dipole_eV": "How far joining raises the film's levels against the substrate's, from where a common vacuum level puts them."}, "search": ["the learned potential PET-MAD, with D3's dispersion, relaxed 32 placings, and has a work of separation of 0.45 J/m² for this one", "MoSe₂ ends, before relaxing and in one cell of its face, in Se, Mo at 1.7 Å", "PtSb ends, before relaxing and in one cell of its face, in Sb, Pt₂ at 1.2 Å, Sb at 2.4 Å"], "other_endings": [], "bonding": "shortest distance across 3.37 Å (Sb–Se, the film's atom first); contacts within 1.17 times their covalent radii and 0.7 Å of both atoms' shortest: none", "structure": {"cell_A": [[0.0, 5.733, 0.0], [-16.55, 0.0, 0.0], [0.0, 0.0, 51.84]], "symbols": "Se Mo Se Se Mo Se Se Mo Se Se Mo Se Se Mo Se Se Mo Se Se Mo Se Se Mo Se Se Mo Se Se Mo Se Se Mo Se Se Mo Se Se Mo Se Se Mo Se Se Mo Se Se Mo Se Se Mo Se Se Mo Se Se Mo Se Se Mo Se Se Mo Se Se Mo Se Se Mo Se Se Mo Se Se Mo Se Se Mo Se Se Mo Se Se Mo Se Se Mo Se Se Mo Se Se Mo Se Se Mo Se Se Mo Se Se Mo Se Se Mo Se Se Mo Se Se Mo Se Se Mo Se Se Mo Se Se Mo Se Sb Pt Pt Sb Sb Pt Pt Sb Sb Pt Pt Sb Sb Pt Pt Sb Sb Pt Pt Sb Sb Pt Pt Sb Sb Pt Pt Sb Sb Pt Pt Sb Sb Pt Pt Sb Sb Pt Pt Sb Sb Pt Pt Sb Sb Pt Pt Sb Sb Pt Pt Sb Sb Pt Pt Sb Sb Pt Pt Sb Sb Pt Pt Sb", "substrate_atoms": 120, "positions_from_the_learned_potential_A": [[-11.58, 0.96, 6.59], [-13.24, 1.91, 8.24], [-11.58, 0.95, 9.89], [-13.24, 1.91, 13.18], [-11.58, 0.96, 14.84], [-13.24, 1.91, 16.5], [-11.58, 0.96, 19.74], [-13.24, 1.91, 21.4], [-11.58, 0.96, 23.06], [-13.24, 1.9, 26.33], [-11.58, 0.93, 27.97], [-13.22, 1.9, 29.64], [-13.24, 3.82, 6.59], [-14.89, 4.78, 8.24], [-13.24, 3.82, 9.89], [-14.89, 4.78, 13.18], [-13.24, 3.82, 14.84], [-14.89, 4.78, 16.5], [-13.24, 3.82, 19.74], [-14.89, 4.78, 21.4], [-13.24, 3.82, 23.06], [-14.89, 4.78, 26.35], [-13.23, 3.81, 27.99], [-14.88, 4.79, 29.64], [-8.27, 0.96, 6.59], [-9.93, 1.91, 8.24], [-8.27, 0.95, 9.89], [-9.93, 1.91, 13.18], [-8.27, 0.96, 14.84], [-9.93, 1.91, 16.5], [-8.27, 0.96, 19.74], [-9.93, 1.91, 21.4], [-8.27, 0.96, 23.06], [-9.93, 1.89, 26.31], [-8.27, 0.92, 27.96], [-9.92, 1.87, 29.61], [-9.93, 3.82, 6.59], [-11.58, 4.78, 8.24], [-9.93, 3.82, 9.89], [-11.58, 4.78, 13.18], [-9.93, 3.82, 14.84], [-11.58, 4.78, 16.5], [-9.93, 3.82, 19.74], [-11.58, 4.78, 21.4], [-9.93, 3.82, 23.06], [-11.59, 4.76, 26.33], [-9.92, 3.8, 27.98], [-11.57, 4.76, 29.63], [-4.96, 0.96, 6.59], [-6.62, 1.91, 8.24], [-4.96, 0.95, 9.89], [-6.62, 1.91, 13.18], [-4.96, 0.96, 14.84], [-6.62, 1.91, 16.5], [-4.96, 0.96, 19.74], [-6.62, 1.91, 21.4], [-4.96, 0.96, 23.06], [-6.61, 1.89, 26.32], [-4.96, 0.94, 27.97], [-6.62, 1.87, 29.61], [-6.62, 3.82, 6.59], [-8.27, 4.78, 8.24], [-6.62, 3.82, 9.89], [-8.27, 4.78, 13.18], [-6.62, 3.82, 14.84], [-8.27, 4.78, 16.5], [-6.62, 3.82, 19.74], [-8.27, 4.78, 21.4], [-6.62, 3.82, 23.06], [-8.27, 4.74, 26.31], [-6.61, 3.8, 27.98], [-8.27, 4.75, 29.63], [-1.65, 0.96, 6.59], [-3.31, 1.91, 8.24], [-1.65, 0.95, 9.89], [-3.31, 1.91, 13.18], [-1.66, 0.96, 14.84], [-3.31, 1.91, 16.5], [-1.66, 0.96, 19.74], [-3.31, 1.91, 21.4], [-1.66, 0.96, 23.06], [-3.3, 1.91, 26.33], [-1.65, 0.97, 27.99], [-3.32, 1.9, 29.64], [-3.31, 3.82, 6.59], [-4.96, 4.78, 8.24], [-3.31, 3.82, 9.89], [-4.96, 4.78, 13.18], [-3.31, 3.82, 14.84], [-4.96, 4.78, 16.5], [-3.31, 3.82, 19.74], [-4.96, 4.78, 21.4], [-3.31, 3.82, 23.06], [-4.95, 4.76, 26.33], [-3.3, 3.81, 28.0], [-4.96, 4.77, 29.64], [-14.89, 0.96, 6.59], [-16.55, 1.91, 8.24], [-14.89, 0.95, 9.89], [0.0, 1.91, 13.18], [-14.89, 0.96, 14.84], [0.0, 1.91, 16.5], [-14.89, 0.96, 19.74], [0.0, 1.91, 21.4], [-14.89, 0.96, 23.06], [-16.54, 1.92, 26.34], [-14.89, 0.96, 27.99], [-16.54, 1.91, 29.66], [-16.55, 3.82, 6.59], [-1.65, 4.78, 8.24], [-16.55, 3.82, 9.89], [-1.66, 4.78, 13.18], [0.0, 3.82, 14.84], [-1.66, 4.78, 16.5], [0.0, 3.82, 19.74], [-1.66, 4.78, 21.4], [0.0, 3.82, 23.06], [-1.64, 4.78, 26.35], [-16.54, 3.82, 28.01], [-1.65, 4.79, 29.64], [-16.49, 0.4, 45.25], [-2.01, 4.71, 44.04], [-2.01, 1.8, 44.04], [-4.08, 3.26, 43.05], [-2.01, 0.39, 41.75], [-4.08, 4.69, 40.63], [-4.08, 1.84, 40.63], [-2.01, 3.26, 39.47], [-16.49, 0.4, 38.27], [-2.01, 4.71, 37.11], [-2.01, 1.82, 37.12], [-4.08, 3.26, 36.0], [-2.01, 0.4, 34.7], [-16.5, 4.67, 33.69], [-16.5, 1.84, 33.7], [-2.01, 3.25, 32.54], [-4.08, 0.4, 45.25], [-6.15, 4.71, 44.04], [-6.15, 1.8, 44.04], [-8.22, 3.26, 43.05], [-6.15, 0.39, 41.75], [-8.22, 4.69, 40.63], [-8.22, 1.84, 40.63], [-6.15, 3.26, 39.47], [-4.08, 0.4, 38.27], [-6.15, 4.7, 37.12], [-6.15, 1.82, 37.11], [-8.22, 3.26, 36.0], [-6.15, 0.39, 34.69], [-4.06, 4.68, 33.7], [-4.09, 1.84, 33.7], [-6.14, 3.28, 32.55], [-8.21, 0.4, 45.25], [-10.29, 4.71, 44.04], [-10.29, 1.8, 44.04], [-12.35, 3.26, 43.05], [-10.28, 0.39, 41.75], [-12.35, 4.69, 40.63], [-12.35, 1.84, 40.63], [-10.28, 3.26, 39.47], [-8.21, 0.4, 38.27], [-10.29, 4.7, 37.12], [-10.28, 1.82, 37.11], [-12.35, 3.26, 36.01], [-10.29, 0.39, 34.69], [-8.22, 4.68, 33.7], [-8.22, 1.85, 33.69], [-10.3, 3.28, 32.55], [-12.35, 0.4, 45.25], [-14.43, 4.71, 44.04], [-14.42, 1.8, 44.04], [-16.49, 3.26, 43.05], [-14.42, 0.39, 41.75], [-16.49, 4.69, 40.63], [-16.49, 1.84, 40.63], [-14.42, 3.26, 39.47], [-12.35, 0.4, 38.27], [-14.42, 4.71, 37.11], [-14.42, 1.82, 37.11], [-16.49, 3.26, 36.0], [-14.43, 0.4, 34.7], [-12.38, 4.68, 33.7], [-12.35, 1.85, 33.7], [-14.43, 3.25, 32.54]], "relaxed_positions_A": [[-11.58, 0.96, 6.59], [-13.24, 1.91, 8.24], [-11.58, 0.95, 9.89], [-13.24, 1.91, 13.18], [-11.58, 0.96, 14.84], [-13.24, 1.91, 16.5], [-11.58, 0.96, 19.74], [-13.24, 1.91, 21.4], [-11.58, 0.96, 23.06], [-13.24, 1.92, 26.27], [-11.58, 0.95, 27.92], [-13.23, 1.91, 29.58], [-13.24, 3.82, 6.59], [-14.89, 4.78, 8.24], [-13.24, 3.82, 9.89], [-14.89, 4.78, 13.18], [-13.24, 3.82, 14.84], [-14.89, 4.78, 16.5], [-13.24, 3.82, 19.74], [-14.89, 4.78, 21.4], [-13.24, 3.82, 23.06], [-14.89, 4.79, 26.28], [-13.24, 3.82, 27.93], [-14.89, 4.8, 29.58], [-8.27, 0.96, 6.59], [-9.93, 1.91, 8.24], [-8.27, 0.95, 9.89], [-9.93, 1.91, 13.18], [-8.27, 0.96, 14.84], [-9.93, 1.91, 16.5], [-8.27, 0.96, 19.74], [-9.93, 1.91, 21.4], [-8.27, 0.96, 23.06], [-9.93, 1.9, 26.27], [-8.27, 0.94, 27.91], [-9.92, 1.89, 29.57], [-9.93, 3.82, 6.59], [-11.58, 4.78, 8.24], [-9.93, 3.82, 9.89], [-11.58, 4.78, 13.18], [-9.93, 3.82, 14.84], [-11.58, 4.78, 16.5], [-9.93, 3.82, 19.74], [-11.58, 4.78, 21.4], [-9.93, 3.82, 23.06], [-11.58, 4.77, 26.27], [-9.93, 3.81, 27.93], [-11.58, 4.78, 29.59], [-4.96, 0.96, 6.59], [-6.62, 1.91, 8.24], [-4.96, 0.95, 9.89], [-6.62, 1.91, 13.18], [-4.96, 0.96, 14.84], [-6.62, 1.91, 16.5], [-4.96, 0.96, 19.74], [-6.62, 1.91, 21.4], [-4.96, 0.96, 23.06], [-6.61, 1.9, 26.27], [-4.96, 0.95, 27.92], [-6.62, 1.89, 29.57], [-6.62, 3.82, 6.59], [-8.27, 4.78, 8.24], [-6.62, 3.82, 9.89], [-8.27, 4.78, 13.18], [-6.62, 3.82, 14.84], [-8.27, 4.78, 16.5], [-6.62, 3.82, 19.74], [-8.27, 4.78, 21.4], [-6.62, 3.82, 23.06], [-8.27, 4.76, 26.27], [-6.61, 3.81, 27.93], [-8.27, 4.76, 29.59], [-1.65, 0.96, 6.59], [-3.31, 1.91, 8.24], [-1.65, 0.95, 9.89], [-3.31, 1.91, 13.18], [-1.66, 0.96, 14.84], [-3.31, 1.91, 16.5], [-1.66, 0.96, 19.74], [-3.31, 1.91, 21.4], [-1.66, 0.96, 23.06], [-3.31, 1.92, 26.27], [-1.65, 0.97, 27.93], [-3.31, 1.91, 29.59], [-3.31, 3.82, 6.59], [-4.96, 4.78, 8.24], [-3.31, 3.82, 9.89], [-4.96, 4.78, 13.18], [-3.31, 3.82, 14.84], [-4.96, 4.78, 16.5], [-3.31, 3.82, 19.74], [-4.96, 4.78, 21.4], [-3.31, 3.82, 23.06], [-4.96, 4.77, 26.27], [-3.3, 3.83, 27.93], [-4.96, 4.78, 29.59], [-14.89, 0.96, 6.59], [-16.55, 1.91, 8.24], [-14.89, 0.95, 9.89], [0.0, 1.91, 13.18], [-14.89, 0.96, 14.84], [0.0, 1.91, 16.5], [-14.89, 0.96, 19.74], [0.0, 1.91, 21.4], [-14.89, 0.96, 23.06], [-16.55, 1.93, 26.27], [-14.89, 0.97, 27.93], [-16.54, 1.92, 29.6], [-16.55, 3.82, 6.59], [-1.65, 4.78, 8.24], [-16.55, 3.82, 9.89], [-1.66, 4.78, 13.18], [0.0, 3.82, 14.84], [-1.66, 4.78, 16.5], [0.0, 3.82, 19.74], [-1.66, 4.78, 21.4], [0.0, 3.82, 23.06], [-1.65, 4.79, 26.28], [-16.55, 3.83, 27.94], [-1.65, 4.8, 29.58], [-16.49, 0.39, 45.28], [-2.02, 4.71, 44.07], [-2.01, 1.8, 44.07], [-4.08, 3.25, 43.08], [-2.01, 0.39, 41.78], [-4.08, 4.68, 40.66], [-4.08, 1.83, 40.66], [-2.01, 3.26, 39.5], [-16.49, 0.39, 38.3], [-2.01, 4.71, 37.16], [-2.01, 1.81, 37.17], [-4.08, 3.26, 36.06], [-2.01, 0.4, 34.74], [-16.49, 4.67, 33.76], [-16.49, 1.83, 33.76], [-2.01, 3.23, 32.62], [-4.08, 0.39, 45.28], [-6.16, 4.71, 44.07], [-6.15, 1.8, 44.07], [-8.22, 3.25, 43.08], [-6.15, 0.39, 41.78], [-8.22, 4.68, 40.66], [-8.22, 1.83, 40.66], [-6.15, 3.26, 39.5], [-4.08, 0.39, 38.3], [-6.15, 4.7, 37.16], [-6.15, 1.81, 37.16], [-8.22, 3.26, 36.06], [-6.15, 0.37, 34.74], [-4.05, 4.67, 33.75], [-4.1, 1.83, 33.76], [-6.15, 3.26, 32.63], [-8.22, 0.39, 45.28], [-10.29, 4.71, 44.07], [-10.29, 1.8, 44.07], [-12.36, 3.25, 43.08], [-10.29, 0.39, 41.78], [-12.36, 4.68, 40.66], [-12.36, 1.83, 40.66], [-10.29, 3.26, 39.5], [-8.22, 0.39, 38.3], [-10.28, 4.7, 37.16], [-10.29, 1.8, 37.16], [-12.36, 3.26, 36.06], [-10.29, 0.36, 34.74], [-8.21, 4.67, 33.75], [-8.22, 1.82, 33.77], [-10.29, 3.26, 32.63], [-12.36, 0.39, 45.28], [-14.43, 4.71, 44.07], [-14.43, 1.8, 44.07], [-16.49, 3.25, 43.08], [-14.42, 0.39, 41.78], [-16.49, 4.68, 40.66], [-16.49, 1.83, 40.66], [-14.42, 3.26, 39.5], [-12.35, 0.39, 38.3], [-14.42, 4.71, 37.16], [-14.42, 1.81, 37.17], [-16.49, 3.26, 36.06], [-14.42, 0.4, 34.74], [-12.38, 4.67, 33.75], [-12.33, 1.83, 33.77], [-14.42, 3.24, 32.62]], "largest_force_eV_per_A": 0.011}, "run_times": ["structure search with the learned potential PET-MAD and D3 (184 atoms): 197 s on 16 vCPUs (AMD EPYC).", "r²SCAN+rVV10 potentials and edges of a bulk crystal in our DFT code (6 atoms): 5 s on 16 vCPUs (AMD EPYC).", "HSE06 band edges of a bulk crystal in our DFT code (6 atoms): 9 s on 16 vCPUs (AMD EPYC).", "r²SCAN+rVV10 relaxation of a slab in our DFT code, 3 runs (64 to 184 atoms): 77 to 1,057 s each on 16 vCPUs (AMD EPYC).", "r²SCAN+rVV10 single point of a slab in our DFT code (184 atoms): 293 s on 60 vCPUs (Intel Xeon).", "r²SCAN+rVV10 single point of a slab in our DFT code, 2 runs (64 to 120 atoms): 38 to 184 s each on 16 vCPUs (AMD EPYC)."]}